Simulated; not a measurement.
{"property": "binding of a point defect to a dislocation", "host": "Pt", "host_structure": "fcc", "dislocation": "1/2⟨110⟩ edge dislocation", "burgers_vector": "1/2⟨110⟩, 2.77 Å long", "line": "⟨112⟩", "glide_plane": "{111}", "defect": "Pt vacancy", "series": ["Substitutes for Pt, and its vacancy, at the 1/2⟨110⟩ edge dislocation in Pt, by defect", "Pt vacancy at the dislocations of Pt, by dislocation", "A vacancy at the 1/2⟨110⟩ edge dislocation in fcc elements, by host"], "definition": "The defect's energy in the perfect crystal less that at its best place found at the core, each over the same cell without it, so that a positive value means attraction. The defect is defined by the atoms added and removed, and may take any shape.", "cell": "A periodic cell of 744 atoms, 9.6 Å long along the line, has two straight dislocations of opposite sign. Each lies 25 Å from the nearest other, and the cell was strained to cancel its mean normal stresses across the line, which leaves shear stresses of up to 0.5 GPa. Like dislocations repeat every 43 Å on a glide plane, which makes a split or spread core narrower than a lone one. One dislocation takes the defect.", "method": "Plane-wave PAW DFT in our DFT code, at 0 K, with no vibrations or spin–orbit coupling. Every run has a cutoff of 330 eV (the middle of its fade, and below the program's default for many elements), with our DFT code's larger frozen core for Pt, and Gaussian smearing of 0.25 eV. PBEsol relaxed the structures, at its own lattice. The values in r²SCAN and RPBE are single points on those, scaled to each one's own volume. Each supercell's energy follows our DFT code's search for lower electronic states, magnetic ones included. The reference is a perfect supercell of 288 atoms with the same length along the line. Forces are under 0.02 eV/Å, with the atoms over 11 Å across the line from the defect held, on a 1×1×2 k-mesh that is shifted by a quarter step. Half-shifted meshes of 2×2×7 and 3×3×7 in the two cells, run from the same moments with no new search, change PBEsol's binding by +0.04 eV, which is added to each method's value. They also decide between places within 0.08 eV.", "search": "At the core the learned potential PET-MAD made 47 relaxations, from unlike sites and from random leaps. DFT relaxed 4 structures: the lowest of those and some sites picked for their strain or bonding. The perfect crystal was searched likewise, with 1 in DFT.", "known_errors": "This kind of calculation narrowly missed its check against measurements. r²SCAN gave 9 of 13 bindings within a factor of 1.5 (median error 18%), while H in Al, N in Fe, O in Ta and Ag in Al were 36 to 70% too weak. Differences between like cases had 13 of 16 signs right, but a median error of 53%, where 50% was allowed. That covers only the hosts Al, Fe, Ni, Cu, Ag, Ta and W. In a test with embedded-atom potentials, this cell bound a vacancy 16% more strongly in Al and 26% more strongly in Cu than a cell over twice as wide. In 5 DFT repeats, a line at least half as long again changed the binding by 0.015 eV (3%) on average. In 11 random cases, a search twice as wide and from another seed changed none by over 0.03 eV (3%). On nine bindings in Al, Cu, Mo and W, eight of them in smaller cells, r²SCAN in VASP differed by 0.012 eV (2%) on average, and by at most 0.035 eV (9%). On 27 in Al, Nb and Ta it differed by 0.029 eV (4%) on average, and most for Fe, whose moments differed too: by 0.12 eV (14%) in Ta, and by 0.23 eV in Nb, where our DFT code found no binding. In 58 tests of r²SCAN, PBEsol and RPBE on small cells, these settings gave forces within 0.5% of those at 600 eV with the default cores.", "binding_energy_eV": {"PBEsol": 0.12, "r²SCAN": 0.05, "RPBE": 0.08}, "agreement": "All find attraction. They span 0.07 eV, or 84% of their mean size.", "by_place": {"about": "PBEsol's binding at each unlike place that it relaxed, on the relaxations' mesh, plus the finer meshes' change of the best place's binding. So the other rows can be 0.1 eV off. A vacancy that hopped has no volume here.", "columns": ["x from the core's middle (Å)", "y", "the clean site's volume (% over the crystal's)", "nearest atoms", "binding (eV)"], "rows": [[-0.4, -1.0, null, "12 Pt at 2.42–3.04 Å from the defect's middle", 0.12], [-0.5, -3.3, -0.8, "12 Pt at 2.60–2.80 Å from the defect's middle", 0.09], [3.5, -1.0, -1.5, "11 Pt at 2.42–2.80 Å from the defect's middle", 0.04], [7.8, -12.2, -0.1, "12 Pt at 2.69–2.72 Å from the defect's middle", -0.01, "between the dislocations"]]}, "structures_in_PBEsol": {"about": "Of the main states. Atoms are given in Å from the middle of the defect, with z along the line, and at the core y normal to {111}. The crystal's nearest neighbours are 2.77 Å apart.", "clean_core": {"atoms_unlike_the_crystal's_by_common_neighbour_analysis_in_4.80_ang_of_line": {"hcp": 6, "other": 8}}, "at_the_core": {"ang_from_the_core's_middle": 1.1, "side": "the extra half-plane's (compressed)", "nearest_atoms": "12 Pt at 2.42–3.04 Å from the defect's middle", "moment_added_to_the_cell_muB": 0.0, "atoms": ["Pt 2.42 -0.01 0.06", "Pt -2.43 0.01 0.09", "Pt -0.08 2.16 1.29", "Pt -1.27 -0.04 -2.31", "Pt 1.26 -0.03 -2.33", "Pt 1.26 -0.02 2.39", "Pt 1.29 -2.31 -0.70", "Pt -1.28 -0.04 2.43", "Pt -1.34 -2.30 -0.69", "Pt -0.02 -2.30 1.66", "Pt 1.51 2.26 -1.06", "Pt -1.66 2.29 -1.12", "Pt -0.02 -2.35 -3.10", "Pt 2.66 -2.32 1.70", "Pt -2.70 -2.29 1.71", "Pt 3.09 2.28 1.24", "Pt -0.07 2.26 -3.41", "Pt -3.23 2.32 1.17"]}, "in_the_perfect_crystal": {"nearest_atoms": "12 Pt at 2.69–2.71 Å from the defect's middle", "ang_off_its_site": 0.0, "host_atoms_that_moved_over_0.3_bonds": 0, "moment_added_to_the_cell_muB": 0.0, "atoms": ["Pt -2.69 0.00 0.00", "Pt 2.70 0.00 0.00", "Pt 0.00 -2.20 1.56", "Pt 1.35 2.20 0.78", "Pt 0.00 2.20 -1.56", "Pt -1.35 2.20 0.79", "Pt -1.35 -2.20 -0.79", "Pt 1.35 -2.21 -0.79", "Pt -1.35 0.00 2.34", "Pt 1.35 0.00 -2.35", "Pt 1.35 0.00 2.35", "Pt -1.35 0.00 -2.35", "Pt 2.76 2.25 -1.59", "Pt -2.76 -2.25 1.59", "Pt -2.76 2.25 -1.59", "Pt 2.76 -2.25 1.59", "Pt 0.00 2.25 3.20", "Pt 0.00 -2.25 -3.20"]}}, "run_times": ["PBEsol relaxation of the host alone in the dipole's cell, with a search for lower electronic states, in our DFT code (744 atoms): 290 s on one H100.", "a search of a defect's sites and shapes, with the learned potential PET-MAD, 2 runs (288 to 744 atoms): 121 to 254 s each on 16 vCPUs (AMD EPYC, Intel Xeon).", "PBEsol relaxation of the defect in the dipole's cell, with a search for lower electronic states, in our DFT code, 4 runs (743 atoms): 227 to 232 s each on one H100.", "PBEsol single point of the host alone in the dipole's cell, on a finer mesh, in our DFT code (744 atoms): 273 s on one H100.", "PBEsol single point of the defect in the dipole's cell, on a finer mesh, in our DFT code, 3 runs (743 atoms): 159 to 264 s each on one H100.", "r²SCAN single point of the defect in the dipole's cell, with a search for lower electronic states, in our DFT code (743 atoms): 405 s on one H100.", "r²SCAN single point of the host alone in the dipole's cell, with a search for lower electronic states, in our DFT code (744 atoms): 395 s on one H100.", "RPBE single point of the defect in the dipole's cell, with a search for lower electronic states, in our DFT code (743 atoms): 206 s on one H100.", "RPBE single point of the host alone in the dipole's cell, with a search for lower electronic states, in our DFT code (744 atoms): 213 s on one H100.", "PBEsol relaxation of the host alone in the perfect supercell, with a search for lower electronic states, in our DFT code (288 atoms): 32 s on one H100.", "PBEsol relaxation of the defect in the perfect supercell, with a search for lower electronic states, in our DFT code (287 atoms): 32 s on one H100.", "PBEsol single point of the host alone in the perfect supercell, on a finer mesh, in our DFT code (288 atoms): 36 s on one H100.", "PBEsol single point of the defect in the perfect supercell, on a finer mesh, in our DFT code (287 atoms): 40 s on one H100.", "r²SCAN single point of the defect in the perfect supercell, with a search for lower electronic states, in our DFT code (287 atoms): 56 s on one H100.", "r²SCAN single point of the host alone in the perfect supercell, with a search for lower electronic states, in our DFT code (288 atoms): 52 s on one H100.", "RPBE single point of the defect in the perfect supercell, with a search for lower electronic states, in our DFT code (287 atoms): 29 s on one H100.", "RPBE single point of the host alone in the perfect supercell, with a search for lower electronic states, in our DFT code (288 atoms): 32 s on one H100."]}